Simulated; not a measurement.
{"material": "Fm-3m Rh(100) on P2₁/c NdSe₂(100)", "family": "metals on semiconductors and insulators", "design": {"substrate": "NdSe2", "film": "Rh", "fit": 1}, "method": "One abrupt interface between two stoichiometric slabs in vacuum, at 0 K, with the film strained to the substrate. Indices are on the axes of each space group's standard setting. Each crystal was relaxed beforehand in r²SCAN+rVV10 in VASP. The learned potential PET-MAD ranked its faces and endings, and with D3 chose the arrangement, and but for magnetic metals and some other magnets set the film's thinning and inner displacements and each slab's far face, which DFT holds as they are. r²SCAN+rVV10 in our DFT code (PAW, 480 eV, dipole correction) relaxed up to 6 Å on each side of the interface, and the same atoms of each slab alone, for up to three pairs of endings. The values are those of the pair with the highest work of separation less the cost of its two cuts, which is the potential's less what the bare slabs gain in DFT. Band edges are those of the unstrained bulk crystals in HSE06, plus any spin–orbit shift from r²SCAN in VASP, lined up by the atoms' potentials in each slab's middle, and followed to the interface along any field there.", "check_against_measurements": {"summary": "The barriers were compared with published measurements on 249 pairs, whatever face was measured and with a pair's two barriers related by its measured gap, and were 0.45 eV off for electrons and 0.53 for holes (root mean square), with the largest misses on wide gaps. Their differences between two substrates under one metal beat predicting none, though for electrons only narrowly without the gaps of over 5 eV, but those between two metals on one substrate didn't: they were 0.44 eV off against 0.38, though 70% of those measured at 0.2 eV or more had the right sign. The works were compared with those of 62 pairs, mostly from liquid drops on ceramics or glass and then raised by 28% (the median by which the solid metals' calculated surface energies exceed their liquids' measured surface tensions), and were 0.76 J/m² too high on average, most of all on nitrides, SiC and diamond, and their differences were worse than predicting none (1.04 against 0.54 J/m²). The dipole is unchecked. Where two metals' barriers were calculated to differ by 0.65 eV or more, the measured difference was typically a third of that, so a ranking of metals is the calculation's, and may not hold in real contacts. The 25 electron barriers that were calculated at 0.6 eV or less, with 1.5 eV or more for holes, were 0.5 eV too low on average. About a fifth of the library was added after this comparison: most of its magnets, ordered alloys and semimetals, every crystal of over 24 atoms, and those with Pr, Nd or a noble gas. Eleven electron barriers with those metals, seven of them Cr's, were then 0.77 eV off, or 0.43 without Cr on BN, which was 2.2 eV too low. Three more were stopped unfinished.", "properties": {"electron barrier": {"bar": "missed, with an error in a change of substrate of 0.63 eV, against a bar of 0.40 and 1.31 for predicting no change", "least_change_taken_as_resolved": "0.65 eV"}, "hole barrier": {"bar": "missed, with an error in a change of substrate of 0.80 eV, against a bar of 0.40 and 1.71 for predicting no change", "least_change_taken_as_resolved": "0.8 eV"}}, "failed": {"a barrier's change between two metals on one substrate": "an error of 0.44 eV, against a bar of 0.40 and 0.38 for predicting no change", "work of separation": "an error in a change of 1.04 J/m², against a bar of 0.45 and 0.54 for predicting no change"}}, "known_limit": "Against measurements of liquid metals on crystals with a gap, this method's works of separation did worse than predicting no change. They are those of ideal, clean faces, and can be many times the measured ones, above all on diamond, SiC and nitrides.", "warnings": ["The 4f electrons of Nd are held in the core, as for a trivalent atom, by pslibrary's PAW files with an added f projector that was set by agreement with VASP.", "In real NdSe₂, 4f levels can lie inside this gap, which may then be narrower, and neither code has them.", "Nothing tests how far the two crystals would react in time, or whether this interface could be grown. Other faces, endings or oxygen contents can give very different values."], "caution": "Some of these results are doubtful; see the notes after them.", "substrate": {"formula": "NdSe2", "space_group": "P2_1/c", "lattice_lengths_A": [8.487, 4.184, 8.402], "face": "(100)", "cells_in_the_ending": 1, "outer_planes_before_relaxing": "Se₂, Nd₂ at 0.8 Å", "on_the_relaxed_bare_face": "each element's outermost atom lies at a depth of 0.0 Å for Se and 0.9 Å for Nd", "hse06_gap_eV": 0.44, "r2scan_rvv10_gap_without_spin_orbit_coupling_eV": 0.17, "spin_orbit_coupling_included": true, "bare_ionisation_energy_eV": 5.45, "bare_electron_affinity_eV": 5.0}, "film": {"formula": "Rh", "space_group": "Fm-3m", "lattice_lengths_A": [3.795, 3.795, 3.795], "face": "(100)", "cells_in_the_ending": 1, "outer_planes_before_relaxing": "Rh, Rh at 1.9 Å", "note": "The lattice lengths are the unstrained crystal's, and the bare levels the strained film's.", "bare_work_function_eV": 5.17}, "fit": "10 cells of Rh(100) on 2 of NdSe₂(100), with [021] along [010], in 70.3 Å² and 142 atoms; the film is strained by −1.0% and −1.4% in the plane and +1.1% along its normal", "values": {"electron_barrier_eV": -0.04, "hole_barrier_eV": 0.48, "work_of_separation_J_per_m2": 2.3, "shortest_distance_across_A": 2.47, "interface_dipole_eV": 0.21}, "standard_errors": {"electron_barrier_eV": 0.2, "hole_barrier_eV": 0.2, "interface_dipole_eV": 0.2}, "definitions": {"electron_barrier_eV": "The substrate's conduction edge less the Fermi level.", "hole_barrier_eV": "The Fermi level less the substrate's valence edge.", "work_of_separation_J_per_m2": "The energy to part the interface into two relaxed slabs, with the film still strained.", "shortest_distance_across_A": "The shortest distance between an atom of the substrate and one of the film.", "interface_dipole_eV": "How far joining raises the film's levels against the substrate's, from where a common vacuum level puts them.", "standard_errors": "Rough allowances for tied endings, a field in a slab, charge in r²SCAN's bands or a semimetal's gap on the k-mesh. They aren't statistical, and leave out the method's own error."}, "search": ["the learned potential PET-MAD, with D3's dispersion, relaxed 32 placings, and has a work of separation of 2.29 J/m² for this one", "NdSe₂ ends, before relaxing and in one cell of its face, in Se₂, Nd₂ at 0.8 Å", "the potential has no spin, and was given La in place of Nd"], "other_endings": [], "bonding": "shortest distance across 2.47 Å (Rh–Se, the film's atom first); contacts within 1.17 times their covalent radii and 0.7 Å of both atoms' shortest: Rh–Se 11.4 per nm² at 2.47–2.49 Å, Rh–Nd 2.8 per nm² at 2.94–2.95 Å", "structure": {"cell_A": [[8.368, 0.0, 0.0], [0.0, 8.402, 0.0], [0.0, 0.0, 50.4]], "symbols": "Se Se Nd Nd Se Se Se Se Nd Nd Se Se Se Se Nd Nd Se Se Se Se Nd Nd Se Se Se Se Nd Nd Se Se Se Se Nd Nd Se Se Se Se Nd Nd Se Se Se Se Nd Nd Se Se Se Se Nd Nd Se Se Se Se Nd Nd Se Se Se Se Nd Nd Se Se Se Se Nd Nd Se Se Rh Rh Rh Rh Rh Rh Rh Rh Rh Rh Rh Rh Rh Rh Rh Rh Rh Rh Rh Rh Rh Rh Rh Rh Rh Rh Rh Rh Rh Rh Rh Rh Rh Rh Rh Rh Rh Rh Rh Rh Rh Rh Rh Rh Rh Rh Rh Rh Rh Rh Rh Rh Rh Rh Rh Rh Rh Rh Rh Rh Rh Rh Rh Rh Rh Rh Rh Rh Rh Rh", "substrate_atoms": 72, "positions_from_the_learned_potential_A": [[1.09, 7.31, 6.77], [1.0, 3.11, 6.77], [3.27, 5.23, 7.64], [3.01, 1.03, 7.64], [1.33, 5.15, 9.98], [0.76, 0.95, 9.98], [2.86, 3.17, 10.01], [3.42, 7.38, 10.01], [0.92, 3.1, 12.38], [1.17, 7.3, 12.38], [3.11, 1.01, 13.17], [3.17, 5.22, 13.17], [1.07, 7.32, 15.41], [1.02, 3.12, 15.41], [3.26, 5.23, 16.2], [3.02, 1.03, 16.2], [1.34, 5.16, 18.51], [0.76, 0.96, 18.51], [2.85, 3.19, 18.55], [3.43, 7.39, 18.55], [0.92, 3.11, 20.86], [1.17, 7.32, 20.86], [3.11, 1.03, 21.66], [3.17, 5.23, 21.66], [1.07, 7.33, 23.9], [1.02, 3.13, 23.9], [3.26, 5.25, 24.69], [3.02, 1.05, 24.69], [1.37, 5.17, 27.06], [0.72, 0.97, 27.06], [2.91, 3.18, 27.09], [3.39, 7.4, 27.09], [0.97, 3.11, 29.43], [1.13, 7.31, 29.4], [3.12, 1.02, 30.19], [3.16, 5.23, 30.19], [5.27, 7.31, 6.77], [5.19, 3.11, 6.77], [7.45, 5.23, 7.64], [7.2, 1.03, 7.64], [5.51, 5.15, 9.98], [4.95, 0.95, 9.98], [7.04, 3.17, 10.01], [7.61, 7.38, 10.01], [5.11, 3.1, 12.38], [5.35, 7.3, 12.38], [7.29, 1.01, 13.17], [7.35, 5.22, 13.17], [5.26, 7.32, 15.41], [5.2, 3.12, 15.41], [7.44, 5.23, 16.2], [7.2, 1.03, 16.2], [5.52, 5.16, 18.51], [4.94, 0.96, 18.51], [7.03, 3.19, 18.55], [7.61, 7.39, 18.55], [5.11, 3.11, 20.86], [5.35, 7.32, 20.86], [7.29, 1.03, 21.66], [7.35, 5.23, 21.66], [5.26, 7.33, 23.9], [5.2, 3.13, 23.9], [7.44, 5.25, 24.69], [7.2, 1.05, 24.69], [5.54, 5.18, 27.06], [4.93, 0.98, 27.06], [7.08, 3.2, 27.09], [7.55, 7.38, 27.08], [5.15, 3.11, 29.42], [5.31, 7.32, 29.44], [7.31, 1.02, 30.19], [7.35, 5.22, 30.2], [0.22, 1.44, 43.63], [1.05, 3.12, 41.8], [1.88, 4.8, 39.89], [1.05, 3.12, 37.97], [1.89, 4.79, 36.07], [1.05, 3.12, 34.12], [1.86, 4.8, 32.25], [1.05, 7.32, 43.63], [1.89, 0.6, 41.8], [2.72, 2.28, 39.89], [1.88, 0.6, 37.97], [2.72, 2.28, 36.07], [1.87, 0.62, 34.16], [2.72, 2.31, 32.25], [1.89, 4.8, 43.63], [2.72, 6.48, 41.8], [3.56, 8.16, 39.89], [2.72, 6.48, 37.97], [3.56, 8.16, 36.07], [2.75, 6.49, 34.16], [3.56, 8.13, 32.25], [6.07, 0.6, 43.63], [6.91, 2.28, 41.8], [7.74, 3.96, 39.89], [6.9, 2.28, 37.97], [7.75, 3.96, 36.07], [6.93, 2.29, 34.16], [7.75, 3.93, 32.26], [6.91, 6.48, 43.63], [7.74, 8.16, 41.8], [0.21, 1.44, 39.89], [7.74, 8.16, 37.97], [0.21, 1.44, 36.07], [7.72, 8.15, 34.16], [0.24, 1.44, 32.26], [7.75, 3.96, 43.63], [0.21, 5.64, 41.8], [1.05, 7.32, 39.89], [0.21, 5.64, 37.97], [1.05, 7.32, 36.03], [0.23, 5.61, 34.16], [1.05, 7.32, 32.37], [3.56, 8.16, 43.63], [4.4, 1.44, 41.8], [5.23, 3.12, 39.89], [4.39, 1.44, 37.97], [5.23, 3.12, 36.03], [4.41, 1.41, 34.16], [5.24, 3.12, 32.37], [4.4, 5.64, 43.63], [5.23, 7.32, 41.8], [6.07, 0.6, 39.89], [5.23, 7.32, 37.97], [6.07, 0.59, 36.07], [5.23, 7.32, 34.12], [6.04, 0.59, 32.26], [5.24, 3.12, 43.63], [6.07, 4.8, 41.8], [6.91, 6.48, 39.89], [6.07, 4.8, 37.97], [6.9, 6.48, 36.07], [6.06, 4.82, 34.16], [6.91, 6.51, 32.27], [2.73, 2.28, 43.63], [3.56, 3.96, 41.8], [4.4, 5.64, 39.89], [3.56, 3.96, 37.97], [4.39, 5.64, 36.07], [3.53, 3.94, 34.16], [4.43, 5.64, 32.26]], "relaxed_positions_A": [[1.09, 7.31, 6.77], [1.0, 3.11, 6.77], [3.27, 5.23, 7.64], [3.01, 1.03, 7.64], [1.33, 5.15, 9.98], [0.76, 0.95, 9.98], [2.86, 3.17, 10.01], [3.42, 7.38, 10.01], [0.92, 3.1, 12.38], [1.17, 7.3, 12.38], [3.11, 1.01, 13.17], [3.17, 5.22, 13.17], [1.07, 7.32, 15.41], [1.02, 3.12, 15.41], [3.26, 5.23, 16.2], [3.02, 1.03, 16.2], [1.34, 5.16, 18.51], [0.76, 0.96, 18.51], [2.85, 3.19, 18.55], [3.43, 7.39, 18.55], [0.92, 3.11, 20.86], [1.17, 7.32, 20.86], [3.11, 1.03, 21.66], [3.17, 5.23, 21.66], [1.07, 7.33, 23.9], [1.02, 3.13, 23.9], [3.26, 5.25, 24.69], [3.02, 1.05, 24.69], [1.39, 5.16, 27.02], [0.71, 0.96, 27.02], [2.89, 3.18, 27.06], [3.42, 7.41, 27.06], [0.96, 3.11, 29.41], [1.14, 7.31, 29.33], [3.11, 1.02, 30.08], [3.17, 5.23, 30.09], [5.27, 7.31, 6.77], [5.19, 3.11, 6.77], [7.45, 5.23, 7.64], [7.2, 1.03, 7.64], [5.51, 5.15, 9.98], [4.95, 0.95, 9.98], [7.04, 3.17, 10.01], [7.61, 7.38, 10.01], [5.11, 3.1, 12.38], [5.35, 7.3, 12.38], [7.29, 1.01, 13.17], [7.35, 5.22, 13.17], [5.26, 7.32, 15.41], [5.2, 3.12, 15.41], [7.44, 5.23, 16.2], [7.2, 1.03, 16.2], [5.52, 5.16, 18.51], [4.94, 0.96, 18.51], [7.03, 3.19, 18.55], [7.61, 7.39, 18.55], [5.11, 3.11, 20.86], [5.35, 7.32, 20.86], [7.29, 1.03, 21.66], [7.35, 5.23, 21.66], [5.26, 7.33, 23.9], [5.2, 3.13, 23.9], [7.44, 5.25, 24.69], [7.2, 1.05, 24.69], [5.54, 5.19, 27.01], [4.91, 0.99, 27.01], [7.06, 3.22, 27.04], [7.55, 7.39, 27.04], [5.14, 3.11, 29.35], [5.32, 7.31, 29.42], [7.3, 1.02, 30.08], [7.34, 5.22, 30.08], [0.22, 1.44, 43.55], [1.05, 3.12, 41.72], [1.89, 4.8, 39.81], [1.05, 3.12, 37.89], [1.89, 4.8, 35.99], [1.05, 3.12, 34.05], [1.84, 4.81, 32.14], [1.05, 7.32, 43.55], [1.89, 0.6, 41.72], [2.72, 2.28, 39.81], [1.89, 0.6, 37.89], [2.72, 2.28, 35.99], [1.87, 0.63, 34.06], [2.72, 2.33, 32.14], [1.89, 4.8, 43.55], [2.72, 6.48, 41.72], [3.56, 8.16, 39.81], [2.72, 6.48, 37.89], [3.56, 8.17, 35.99], [2.75, 6.5, 34.06], [3.55, 8.11, 32.14], [6.08, 0.6, 43.55], [6.91, 2.28, 41.72], [7.74, 3.96, 39.81], [6.91, 2.28, 37.89], [7.75, 3.96, 35.99], [6.93, 2.3, 34.07], [7.74, 3.92, 32.16], [6.91, 6.48, 43.55], [7.75, 8.16, 41.72], [0.21, 1.44, 39.81], [7.74, 8.16, 37.89], [0.21, 1.45, 35.99], [7.72, 8.15, 34.07], [0.25, 1.44, 32.15], [7.75, 3.96, 43.55], [0.21, 5.64, 41.72], [1.05, 7.32, 39.81], [0.21, 5.64, 37.89], [1.05, 7.32, 35.95], [0.23, 5.62, 34.07], [1.05, 7.32, 32.28], [3.57, 8.16, 43.55], [4.4, 1.44, 41.72], [5.23, 3.12, 39.81], [4.4, 1.44, 37.89], [5.23, 3.12, 35.95], [4.41, 1.42, 34.06], [5.24, 3.12, 32.28], [4.4, 5.64, 43.55], [5.24, 7.32, 41.72], [6.07, 0.6, 39.81], [5.23, 7.32, 37.89], [6.07, 0.6, 35.99], [5.23, 7.32, 34.05], [6.02, 0.61, 32.15], [5.24, 3.12, 43.55], [6.07, 4.8, 41.72], [6.91, 6.48, 39.81], [6.07, 4.8, 37.89], [6.9, 6.48, 35.99], [6.05, 4.83, 34.07], [6.92, 6.53, 32.16], [2.73, 2.28, 43.55], [3.56, 3.96, 41.72], [4.4, 5.64, 39.81], [3.56, 3.96, 37.89], [4.39, 5.65, 35.99], [3.54, 3.95, 34.06], [4.45, 5.64, 32.15]], "largest_force_eV_per_A": 0.077}, "notes_on_the_results": {"warnings": ["The Fermi level has reached r²SCAN's own conduction band, whose carriers hold it back, so the barriers are less sure. The edges are read just behind the relaxed atoms.", "A negative barrier's size isn't reliable, since the edges were corrected after the charge had settled, and the k-mesh misses the band's extremum. It means that there is little or no barrier, and that the other is about the gap."]}, "run_times": ["structure search with the learned potential PET-MAD and D3 (142 atoms): 149 s on 16 vCPUs (AMD EPYC).", "r²SCAN+rVV10 potentials and edges of a bulk crystal in our DFT code (12 atoms): 17 s on 16 vCPUs (AMD EPYC).", "HSE06 band edges of a bulk crystal in our DFT code (12 atoms): 132 s on 16 vCPUs (Intel Xeon).", "r²SCAN+rVV10 relaxation of a slab in our DFT code, 3 runs (70 to 142 atoms): 52 to 1,104 s each on 16 vCPUs (AMD EPYC, Intel Xeon).", "r²SCAN+rVV10 single point of a slab in our DFT code (142 atoms): 237 s on 60 vCPUs (Intel Xeon).", "r²SCAN+rVV10 single point of a slab in our DFT code, 2 runs (70 to 72 atoms): 128 to 253 s each on 16 vCPUs (Intel Xeon)."]}